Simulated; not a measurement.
{"formula": "Sc7Zr", "space_group": "Pmm2", "property": "orbital make-up of the electronic states", "method": {"name": "r²SCAN, with Löwdin's projections of the states", "program": "our DFT code", "known_error": "In our tests on 61 crystals, our DFT code and VASP agreed within 0.05 eV on a centre and 1 point on a share nine times in ten, but another choice of orbitals often changes a share by 10 to 60% of itself, and typically moves a centre by 0.1 eV, or by 0.3 for an early metal's d and 0.7 for a metal's p."}, "notes": ["Our DFT code projects the states on free atoms' orbitals, made orthogonal by Löwdin's method, and our own script averages over energy, so counts and shares are approximate.", "A shell's centre is the mean energy of the middle 80% of its filled states, over all its element's atoms, and its marks are the means around their 10% and 90% points. Its count includes its share of the bonds, so a formally empty shell has one too.", "Energies are from the Fermi level, and states are counted down to −17 eV. A shell may have gaps between its marks, so its centre is a mean and needn't be a level. Weight in a distant band can pull a mark far out, and the centre too.", "Densities of states are of both spins, and are converged to about 5%, except beside narrow peaks and in dips. Those at the Fermi level are averaged over about 0.1 eV, so beside a steep edge they take in its tail.", "The rest of the states lies in shells that aren't named, such as most elements' outer s, or in no orbital, as between the atoms. Most metals' empty p shells aren't projected on, so their neighbours' counts and shares take in part of that weight.", "The d shell of Sc is wide enough to take in part of the neighbours' states, so its weight in the filled states and at the Fermi level can be too high.", "The remaining notes are on the crystal's structure and ground state.", "r²SCAN can give a metal moments that are too large, or that the real one lacks, and can choose the wrong order."], "caution": "The crystal's structure or ground state is in some doubt; see the notes after the results.", "values": {"filled_shells": {"Sc 3d": {"electrons_per_atom": 1.8, "centre_eV": -0.93, "lower_mark_eV": -2.1, "upper_mark_eV": -0.2}, "Zr 4d": {"electrons_per_atom": 3.3, "centre_eV": -1.0, "lower_mark_eV": -2.1, "upper_mark_eV": -0.2}}, "states_at_the_fermi_level_per_eV_per_atom": 0.85, "mean_states_per_eV_per_atom_in_ranges_from_the_fermi_level": {"−1.5 to 0 eV": 1.25, "−0.3 to 0 eV": 1.05, "0 to 0.3 eV": 0.89, "0 to 1.5 eV": 1.57}, "shares_at_the_fermi_level_percent": {"Sc 3d": 72, "Zr 4d": 14, "the rest": 14}, "states_at_the_fermi_level_per_eV_per_atom_of_its_element": {"Sc 3d": 0.7, "Zr 4d": 0.97}}, "structure": {"cell": {"a": 3.284, "b": 10.538, "c": 5.709}, "sites": [["Sc", "1a", 0, 0, 0], ["Sc", "1b", 0, 0.5, 0.0045], ["Sc", "1c", 0.5, 0, 0.5015], ["Sc", "2g", 0, 0.2554, 0.3362], ["Sc", "2h", 0.5, 0.2551, 0.8311], ["Zr", "1d", 0.5, 0.5, 0.4985]], "relaxed_in": "r²SCAN", "starting_structure": "a guess, made by putting other elements into another crystal's structure, and relaxing or resizing it with learned potentials"}, "ground_state": {"method": "r²SCAN", "program": "our DFT code", "energy_above_hull_meV_per_atom": 7, "magnetic_order": "ferromagnetic", "kind_of_order_is_decided_in_this_method": false}, "notes_on_the_results": {"notes": ["Within 1.5 eV of the Fermi level the density of states, per eV and atom and averaged over about 0.1 eV, is highest (2.42) at +1.40 eV. Within 1.5 eV of the Fermi level it is lowest (0.83) at +0.05 eV.", "The remaining notes are on the crystal's structure and ground state.", "The magnetic order is undecided, since the lowest states are too close to rank with confidence."]}, "run_times": {"this_property": ["Our DFT code, r²SCAN single point with density of states (8 atoms, 264 k-points, 1,680-point k-mesh for the density of states, spin-polarised): 1.7 min on 16 vCPUs (AMD EPYC)."]}}